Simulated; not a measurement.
{"material": "Im-3m Fe(100) on P4₂/mnm GeO₂(100)", "family": "metals on semiconductors and insulators", "design": {"substrate": "GeO2", "film": "Fe", "fit": 1}, "method": "One abrupt interface between two stoichiometric slabs in vacuum, at 0 K, with the film strained to the substrate. Indices are on the axes of each space group's standard setting. Each crystal was relaxed beforehand in r²SCAN+rVV10 in VASP. The learned potential PET-MAD ranked its faces and endings, and with D3 chose the arrangement, and but for magnetic metals and some other magnets set the film's thinning and inner displacements and each slab's far face, which DFT holds as they are. r²SCAN+rVV10 in our DFT code (PAW, 480 eV, dipole correction) relaxed up to 6 Å on each side of the interface, and the same atoms of each slab alone, for up to three pairs of endings. The values are those of the pair with the highest work of separation less the cost of its two cuts, which is the potential's less what the bare slabs gain in DFT. Band edges are those of the unstrained bulk crystals in HSE06, plus any spin–orbit shift from r²SCAN in VASP, lined up by the atoms' potentials in each slab's middle, and followed to the interface along any field there.", "check_against_measurements": {"summary": "The barriers were compared with published measurements on 249 pairs, whatever face was measured and with a pair's two barriers related by its measured gap, and were 0.45 eV off for electrons and 0.53 for holes (root mean square), with the largest misses on wide gaps. Their differences between two substrates under one metal beat predicting none, though for electrons only narrowly without the gaps of over 5 eV, but those between two metals on one substrate didn't: they were 0.44 eV off against 0.38, though 70% of those measured at 0.2 eV or more had the right sign. The works were compared with those of 62 pairs, mostly from liquid drops on ceramics or glass and then raised by 28% (the median by which the solid metals' calculated surface energies exceed their liquids' measured surface tensions), and were 0.76 J/m² too high on average, most of all on nitrides, SiC and diamond, and their differences were worse than predicting none (1.04 against 0.54 J/m²). The dipole is unchecked. Where two metals' barriers were calculated to differ by 0.65 eV or more, the measured difference was typically a third of that, so a ranking of metals is the calculation's, and may not hold in real contacts. The 25 electron barriers that were calculated at 0.6 eV or less, with 1.5 eV or more for holes, were 0.5 eV too low on average. About a fifth of the library was added after this comparison: most of its magnets, ordered alloys and semimetals, every crystal of over 24 atoms, and those with Pr, Nd or a noble gas. Eleven electron barriers with those metals, seven of them Cr's, were then 0.77 eV off, or 0.43 without Cr on BN, which was 2.2 eV too low. Three more were stopped unfinished.", "properties": {"electron barrier": {"bar": "missed, with an error in a change of substrate of 0.63 eV, against a bar of 0.40 and 1.31 for predicting no change", "least_change_taken_as_resolved": "0.65 eV"}, "hole barrier": {"bar": "missed, with an error in a change of substrate of 0.80 eV, against a bar of 0.40 and 1.71 for predicting no change", "least_change_taken_as_resolved": "0.8 eV"}}, "failed": {"a barrier's change between two metals on one substrate": "an error of 0.44 eV, against a bar of 0.40 and 0.38 for predicting no change", "work of separation": "an error in a change of 1.04 J/m², against a bar of 0.45 and 0.54 for predicting no change"}}, "warnings": ["Nothing tests whether the two crystals would react, or whether this interface could be grown. Other faces, endings or oxygen contents can give very different values."], "caution": "Some of these results are doubtful; see the notes after them.", "substrate": {"formula": "GeO2", "space_group": "P4_2/mnm", "lattice_lengths_A": [4.4, 4.4, 2.875], "face": "(100)", "cells_in_the_ending": 1, "outer_planes_before_relaxing": "O, Ge at 0.9 Å, O at 1.7 Å, O at 2.2 Å", "hse06_gap_eV": 3.75, "r2scan_rvv10_gap_without_spin_orbit_coupling_eV": 2.51, "spin_orbit_coupling_included": true, "bare_ionisation_energy_eV": 9.57, "bare_electron_affinity_eV": 5.82}, "film": {"formula": "Fe", "space_group": "Im-3m", "lattice_lengths_A": [2.855, 2.855, 2.855], "face": "(100)", "cells_in_the_ending": 1, "outer_planes_before_relaxing": "Fe, Fe at 1.4 Å, Fe at 2.9 Å", "note": "The lattice lengths are the unstrained crystal's, and the bare levels the strained film's.", "bare_work_function_eV": 3.81}, "fit": "3 cells of Fe(100) on 2 of GeO₂(100), with [001] along [001], in 25.3 Å² and 75 atoms; the film is strained by +2.7% and +0.7% in the plane and −1.9% along its normal", "values": {"electron_barrier_eV": -0.14, "hole_barrier_eV": 3.89, "work_of_separation_J_per_m2": 2.36, "shortest_distance_across_A": 1.94, "interface_dipole_eV": -1.87}, "standard_errors": {"electron_barrier_eV": 0.2, "hole_barrier_eV": 0.2, "interface_dipole_eV": 0.2}, "definitions": {"electron_barrier_eV": "The substrate's conduction edge less the Fermi level.", "hole_barrier_eV": "The Fermi level less the substrate's valence edge.", "work_of_separation_J_per_m2": "The energy to part the interface into two relaxed slabs, with the film still strained.", "shortest_distance_across_A": "The shortest distance between an atom of the substrate and one of the film.", "interface_dipole_eV": "How far joining raises the film's levels against the substrate's, from where a common vacuum level puts them.", "standard_errors": "Rough allowances for tied endings, a field in a slab, charge in r²SCAN's bands or a semimetal's gap on the k-mesh. They aren't statistical, and leave out the method's own error."}, "search": ["the learned potential PET-MAD, with D3's dispersion, relaxed 32 placings, and has a work of separation of 4.05 J/m² for this one", "GeO₂ ends, before relaxing and in one cell of its face, in O, Ge at 0.9 Å, O at 1.7 Å, O at 2.2 Å", "the potential has no spin, and was given Cr in place of Fe", "in the search, ferromagnetic Fe kept its bulk's structure throughout"], "other_endings": [], "bonding": "shortest distance across 1.94 Å (Fe–O, the film's atom first); contacts within 1.17 times their covalent radii and 0.7 Å of both atoms' shortest: Fe–O 39.5 per nm² at 1.94–2.19 Å, Fe–Ge 7.9 per nm² at 2.57–2.60 Å", "structure": {"cell_A": [[2.875, 0.0, 0.0], [0.0, 8.799, 0.0], [0.0, 0.0, 43.2]], "symbols": "O Ge O O Ge O O Ge O O Ge O O Ge O O Ge O O Ge O O Ge O O Ge O O Ge O O Ge O O Ge O O Ge O O Ge O O Ge O O Ge O Fe Fe Fe Fe Fe Fe Fe Fe Fe Fe Fe Fe Fe Fe Fe Fe Fe Fe Fe Fe Fe Fe Fe Fe Fe Fe Fe", "substrate_atoms": 48, "positions_from_the_learned_potential_A": [[2.87, 1.6, 6.65], [1.44, 2.12, 7.62], [0.0, 3.2, 8.39], [1.44, 0.92, 9.0], [0.0, 0.0, 9.82], [1.44, 3.54, 10.66], [2.88, 1.34, 11.17], [1.44, 2.2, 12.02], [0.0, 3.06, 12.88], [1.44, 0.86, 13.36], [0.0, 0.0, 14.22], [1.44, 3.54, 15.07], [0.0, 1.34, 15.56], [1.44, 2.2, 16.42], [0.0, 3.06, 17.27], [1.44, 0.86, 17.76], [0.0, 0.0, 18.62], [1.44, 3.57, 19.52], [0.0, 1.36, 19.95], [1.44, 2.2, 20.79], [0.0, 2.98, 21.74], [1.44, 0.82, 22.11], [0.0, 0.05, 23.0], [1.43, 2.2, 24.85], [2.87, 6.0, 6.65], [1.44, 6.52, 7.62], [0.0, 7.6, 8.39], [1.44, 5.32, 9.0], [0.0, 4.4, 9.82], [1.44, 7.94, 10.66], [2.88, 5.74, 11.17], [1.44, 6.6, 12.02], [0.0, 7.46, 12.88], [1.44, 5.26, 13.36], [0.0, 4.4, 14.22], [1.44, 7.94, 15.07], [0.0, 5.74, 15.56], [1.44, 6.6, 16.42], [0.0, 7.46, 17.27], [1.44, 5.26, 17.76], [0.0, 4.4, 18.62], [1.44, 7.97, 19.53], [0.0, 5.76, 19.98], [1.44, 6.61, 20.81], [0.0, 7.41, 21.77], [1.44, 5.19, 22.14], [0.0, 4.41, 23.0], [1.43, 6.7, 24.26], [2.87, 6.61, 36.55], [1.44, 5.15, 35.15], [2.87, 6.61, 33.75], [1.44, 5.15, 32.35], [2.87, 6.61, 30.95], [1.44, 5.15, 29.55], [2.87, 6.61, 28.15], [1.44, 5.15, 26.75], [2.87, 6.61, 25.35], [2.87, 3.68, 36.55], [1.44, 2.21, 35.15], [2.87, 3.68, 33.75], [1.44, 2.21, 32.35], [2.87, 3.68, 30.95], [1.44, 2.21, 29.55], [2.87, 3.68, 28.15], [1.44, 2.21, 26.75], [2.87, 3.68, 25.35], [2.87, 0.75, 36.55], [1.44, 8.08, 35.15], [2.87, 0.75, 33.75], [1.44, 8.08, 32.35], [2.87, 0.75, 30.95], [1.44, 8.08, 29.55], [2.87, 0.75, 28.15], [1.44, 8.08, 26.75], [2.87, 0.75, 25.35]], "relaxed_positions_A": [[2.87, 1.6, 6.65], [1.44, 2.12, 7.62], [0.0, 3.2, 8.39], [1.44, 0.92, 9.0], [0.0, 0.0, 9.82], [1.44, 3.54, 10.66], [2.88, 1.34, 11.17], [1.44, 2.2, 12.02], [0.0, 3.06, 12.88], [1.44, 0.86, 13.36], [0.0, 0.0, 14.22], [1.44, 3.54, 15.07], [0.0, 1.34, 15.56], [1.44, 2.2, 16.42], [0.0, 3.06, 17.27], [1.44, 0.86, 17.76], [0.0, 0.0, 18.62], [1.44, 3.55, 19.45], [0.01, 1.35, 19.94], [1.44, 2.22, 20.78], [0.0, 3.09, 21.63], [1.44, 0.93, 22.14], [-0.0, 0.09, 23.0], [1.44, 1.75, 25.23], [2.87, 6.0, 6.65], [1.44, 6.52, 7.62], [0.0, 7.6, 8.39], [1.44, 5.32, 9.0], [0.0, 4.4, 9.82], [1.44, 7.94, 10.66], [2.88, 5.74, 11.17], [1.44, 6.6, 12.02], [0.0, 7.46, 12.88], [1.44, 5.26, 13.36], [0.0, 4.4, 14.22], [1.44, 7.94, 15.07], [0.0, 5.74, 15.56], [1.44, 6.6, 16.42], [0.0, 7.46, 17.27], [1.44, 5.26, 17.76], [0.0, 4.4, 18.62], [1.44, 7.93, 19.48], [0.0, 5.71, 20.02], [1.44, 6.59, 20.86], [0.0, 7.46, 21.69], [1.44, 5.3, 22.33], [0.0, 4.33, 23.11], [1.43, 7.41, 25.27], [2.87, 6.11, 36.91], [1.44, 4.64, 35.51], [2.87, 6.11, 34.11], [1.44, 4.64, 32.71], [2.87, 6.11, 31.31], [1.44, 4.64, 29.93], [2.87, 6.09, 28.53], [1.44, 4.63, 27.12], [2.87, 6.0, 25.69], [2.87, 3.18, 36.91], [1.44, 1.71, 35.51], [2.87, 3.18, 34.11], [1.44, 1.71, 32.71], [2.87, 3.18, 31.31], [1.44, 1.72, 29.91], [2.87, 3.2, 28.5], [1.44, 1.74, 27.16], [2.87, 3.37, 25.49], [2.87, 0.24, 36.91], [1.44, 7.58, 35.51], [2.87, 0.24, 34.11], [1.44, 7.58, 32.71], [2.87, 0.24, 31.31], [1.44, 7.58, 29.92], [2.87, 0.26, 28.54], [1.44, 7.58, 27.23], [2.87, 0.23, 25.6]], "largest_force_eV_per_A": 0.128}, "notes_on_the_results": {"known_limit": "The crystals have begun to react or mix, which the values include, where atoms have lost at least half of their shortest bonds to their own crystal and are bonded to the other: 2 O of GeO₂ (from Ge to Fe). Against measurements of liquid metals on crystals with a gap, this method's works of separation did worse than predicting no change. They are those of ideal, clean faces, and can be many times the measured ones, above all on diamond, SiC and nitrides.", "warnings": ["The Fermi level has reached r²SCAN's own conduction band, whose carriers hold it back, so the barriers are less sure. The edges are read just behind the relaxed atoms.", "A negative barrier's size isn't reliable, since the edges were corrected after the charge had settled, and the k-mesh misses the band's extremum. It means that there is little or no barrier, and that the other is about the gap.", "The joined cell has rearranged, moving an atom of O in GeO₂ by 2.2 Å, and another search could end elsewhere."]}, "run_times": ["structure search with the learned potential PET-MAD and D3 (75 atoms): 161 s on 16 vCPUs (AMD EPYC).", "r²SCAN+rVV10 potentials and edges of a bulk crystal in our DFT code (6 atoms): 4 s on 16 vCPUs (AMD EPYC).", "HSE06 band edges of a bulk crystal in our DFT code (6 atoms): 5 s on 16 vCPUs (AMD EPYC).", "r²SCAN+rVV10 relaxation of a slab in our DFT code, 4 runs (27 to 75 atoms): 32 to 1,238 s each on 16 vCPUs (AMD EPYC, Intel Xeon).", "r²SCAN+rVV10 single point of a slab in our DFT code, 3 runs (27 to 75 atoms): 64 to 262 s each on 16 vCPUs (AMD EPYC, Intel Xeon)."]}